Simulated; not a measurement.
{"material": "R3m BaTiO₃(11-20) on Fddd Sc₂Se₃(001)", "family": "junctions of semiconductors and insulators", "design": {"substrate": "Sc2Se3", "film": "BaTiO3 R3m", "fit": 1}, "method": "One abrupt interface between two stoichiometric slabs in vacuum, at 0 K, with the film strained to the substrate. Indices are on the axes of each space group's standard setting. Each crystal was relaxed beforehand in r²SCAN+rVV10 in VASP. The learned potential PET-MAD ranked its faces and endings, and with D3 chose the arrangement, and but for magnetic metals and some other magnets set the film's thinning and inner displacements and each slab's far face, which DFT holds as they are. r²SCAN+rVV10 in our DFT code (PAW, 480 eV, dipole correction) relaxed up to 6 Å on each side of the interface, and the same atoms of each slab alone, for up to three pairs of endings. The values are those of the pair with the highest work of separation less the cost of its two cuts, which is the potential's less what the bare slabs gain in DFT. Band edges are those of the unstrained bulk crystals in HSE06, plus any spin–orbit shift from r²SCAN in VASP, lined up by the atoms' potentials in each slab's middle, and followed to the interface along any field there.", "check_against_measurements": {"summary": "The valence offsets were compared with published measurements on 103 pairs, whatever face was measured, and the conduction offsets on 40, many of them derived from measured gaps. They were 0.91 and 0.93 eV off (root mean square). Half of the valence offsets were within 0.38 eV, but 19 missed by over 1 eV, and the worst by 3.9 eV. Sorted afterwards, those with a face that is said to be made neutral by a partly filled plane, or with a warning of a field, did no better than predicting no change, and those with a gap of over 6 eV were about 1.2 eV off. The work and the dipole are unchecked. About a fifth of the library was added after this comparison: most of its magnets, ordered alloys and semimetals, every crystal of over 24 atoms, and those with Pr, Nd or a noble gas.", "properties": {"valence offset": {"bar": "missed, with a mean error in a change of 0.92 eV, against a bar of 0.35 and 1.76 for predicting no change", "least_change_taken_as_resolved": "0.95 eV"}, "conduction offset": {"bar": "missed, with a mean error in a change of 0.70 eV, against a bar of 0.35 and 1.42 for predicting no change", "least_change_taken_as_resolved": "0.95 eV"}}}, "known_limit": "Our DFT code often warns that a k-mesh, which is shifted off Γ, lacks the crystal's symmetry. For 107 bulk crystals with that warning, the HSE06 gaps were within 0.1 eV of VASP's. Its effect on the slabs is untested.", "warnings": ["Nothing tests how far the two crystals would react in time, or whether this interface could be grown. Other faces, endings or oxygen contents can give very different values."], "caution": "Some of these results are doubtful; see the notes after them.", "substrate": {"formula": "Sc2Se3", "space_group": "Fddd", "lattice_lengths_A": [7.689, 10.84, 23.003], "face": "(001)", "cells_in_the_ending": 1, "outer_planes_before_relaxing": "ScSe₂, Sc₂Se₂ at 1.9 Å", "on_the_relaxed_bare_face": "each element's outermost atom lies at a depth of 0.0 Å for Se and 0.3 Å for Sc", "hse06_gap_eV": 1.25, "r2scan_rvv10_gap_without_spin_orbit_coupling_eV": 0.9, "spin_orbit_coupling_included": true, "bare_ionisation_energy_eV": 5.45, "bare_electron_affinity_eV": 4.2}, "film": {"formula": "BaTiO3", "space_group": "R3m", "lattice_lengths_A": [5.654, 5.654, 6.944], "face": "(11-20)", "cells_in_the_ending": 1, "outer_planes_before_relaxing": "O, BaTiO at 1.4 Å, O₂ at 2.8 Å (the cut goes through a plane of O₂, and leaves it partly filled, with O)", "on_the_relaxed_bare_face": "each element's outermost atom lies at a depth of 0.0 Å for O, 1.0 Å for Ba and 1.3 Å for Ti", "note": "The lattice lengths are the unstrained crystal's, and the bare levels the strained film's.", "hse06_gap_eV": 3.67, "r2scan_rvv10_gap_without_spin_orbit_coupling_eV": 2.6, "spin_orbit_coupling_included": true, "bare_ionisation_energy_eV": 7.27, "bare_electron_affinity_eV": 3.6}, "fit": "2 cells of BaTiO₃(11-20) on 1 of Sc₂Se₃(001), with [0001] along [110], in 41.7 Å² and 110 atoms; the film is strained by −3.9% and −4.3% in the plane and +2.5% along its normal", "values": {"valence_offset_eV": -2.25, "conduction_offset_eV": 0.17, "work_of_separation_J_per_m2": 1.35, "shortest_distance_across_A": 1.92, "interface_dipole_eV": -0.43, "alignment": "straddling (type I), with the lower conduction edge in Sc₂Se₃ and the higher valence edge in Sc₂Se₃"}, "standard_errors": {}, "definitions": {"valence_offset_eV": "The film's valence edge less the substrate's.", "conduction_offset_eV": "The film's conduction edge less the substrate's.", "work_of_separation_J_per_m2": "The energy to part the interface into two relaxed slabs, with the film still strained.", "shortest_distance_across_A": "The shortest distance between an atom of the substrate and one of the film.", "interface_dipole_eV": "How far joining raises the film's levels against the substrate's, from where a common vacuum level puts them."}, "search": ["the learned potential PET-MAD, with D3's dispersion, relaxed 32 placings, and has a work of separation of 1.42 J/m² for this one", "Sc₂Se₃ ends, before relaxing and in one cell of its face, in ScSe₂, Sc₂Se₂ at 1.9 Å", "BaTiO₃ ends, before relaxing and in one cell of its face, in O, BaTiO at 1.4 Å, O₂ at 2.8 Å (the cut goes through a plane of O₂, and leaves it partly filled, with O)"], "other_endings": [], "bonding": "shortest distance across 1.92 Å (O–Sc, the film's atom first); contacts within 1.17 times their covalent radii and 0.7 Å of both atoms' shortest: O–Sc 2.4 per nm² at 1.92 Å, Ba–Se 9.6 per nm² at 3.51–3.57 Å", "structure": {"cell_A": [[6.645, 0.0, 0.0], [2.197, 6.271, 0.0], [0.0, 0.0, 56.0]], "symbols": "Sc Se Se Sc Se Se Sc Se Se Sc Sc Se Se Sc Se Se Sc Se Se Sc Sc Se Se Sc Se Se Sc Se Se Sc Sc Se Se Sc Se Se Sc Se Se Sc O Ba Ti O O O Ba Ti O O O Ba Ti O O O Ba Ti O O O Ba Ti O O O Ba Ti O O O Ba Ti O O O Ba Ti O O O Ba Ti O O O Ba Ti O O O Ba Ti O O O Ba Ti O O O Ba Ti O O O Ba Ti O O", "substrate_atoms": 40, "positions_from_the_learned_potential_A": [[4.42, 3.14, 7.08], [6.49, 4.61, 6.71], [2.34, 1.65, 6.71], [7.74, 3.14, 8.57], [5.55, 1.52, 8.72], [3.29, 4.76, 8.72], [3.32, 0.01, 8.58], [2.23, 1.61, 10.53], [6.62, 4.67, 10.53], [4.42, 3.14, 10.62], [7.74, 3.14, 12.48], [3.31, 4.67, 12.5], [5.53, 1.6, 12.5], [6.64, 0.0, 14.36], [6.64, 4.69, 14.39], [2.2, 1.58, 14.39], [4.42, 3.14, 14.41], [5.57, 1.55, 16.27], [3.28, 4.72, 16.27], [7.74, 3.14, 16.3], [0.0, 0.0, 18.23], [2.18, 1.58, 18.25], [6.66, 4.69, 18.25], [3.32, 0.0, 20.11], [3.3, 4.72, 20.14], [5.54, 1.55, 20.14], [1.1, 3.14, 20.16], [6.63, 4.74, 22.02], [2.21, 1.53, 22.02], [8.84, 6.27, 22.05], [5.52, 6.27, 23.94], [5.52, 1.53, 23.98], [3.33, 4.73, 23.98], [4.42, 3.14, 25.9], [2.19, 1.61, 25.81], [6.65, 4.65, 25.81], [2.2, 6.27, 25.91], [3.33, 4.7, 27.77], [5.51, 1.55, 27.75], [3.35, 0.02, 27.52], [7.67, 3.04, 49.29], [5.47, 3.83, 48.24], [1.98, 3.72, 47.99], [7.81, 5.49, 48.12], [7.71, 3.06, 46.59], [3.32, 4.66, 46.64], [7.66, 5.39, 45.14], [4.27, 5.34, 45.19], [5.5, 3.85, 45.18], [3.28, 4.63, 43.75], [7.71, 3.07, 43.71], [5.44, 3.81, 42.28], [2.07, 3.77, 42.27], [7.71, 5.41, 42.28], [7.71, 3.07, 40.85], [3.28, 4.63, 40.81], [7.65, 5.38, 39.38], [4.28, 5.34, 39.38], [5.5, 3.85, 39.38], [3.28, 4.63, 37.95], [7.71, 3.07, 37.91], [5.44, 3.81, 36.48], [2.07, 3.77, 36.48], [7.71, 5.41, 36.48], [7.7, 3.05, 35.06], [3.26, 4.61, 35.0], [7.67, 5.38, 33.61], [4.26, 5.33, 33.57], [5.5, 3.84, 33.59], [3.33, 4.66, 32.13], [7.71, 3.06, 32.18], [5.44, 3.8, 30.45], [1.98, 3.71, 30.73], [7.75, 5.46, 30.7], [7.67, 3.02, 29.48], [5.45, 6.17, 49.29], [1.05, 0.7, 48.24], [4.21, 0.58, 47.99], [3.39, 2.36, 48.12], [5.48, 6.2, 46.59], [5.54, 1.52, 46.64], [3.24, 2.25, 45.14], [6.49, 2.2, 45.19], [1.08, 0.71, 45.18], [5.5, 1.5, 43.75], [5.49, 6.2, 43.71], [1.02, 0.67, 42.28], [4.3, 0.63, 42.27], [3.29, 2.28, 42.28], [5.49, 6.2, 40.85], [5.5, 1.5, 40.81], [3.23, 2.24, 39.38], [6.51, 2.2, 39.38], [1.08, 0.71, 39.38], [5.5, 1.5, 37.95], [5.49, 6.2, 37.91], [1.02, 0.67, 36.48], [4.3, 0.63, 36.48], [3.29, 2.28, 36.48], [5.48, 6.19, 35.07], [5.49, 1.48, 34.98], [3.24, 2.25, 33.61], [6.52, 2.22, 33.59], [1.07, 0.71, 33.58], [5.53, 1.51, 32.09], [5.49, 6.19, 32.17], [1.01, 0.67, 30.49], [4.28, 0.63, 30.87], [3.35, 2.3, 30.71], [5.48, 6.2, 29.43]], "relaxed_positions_A": [[4.42, 3.14, 7.08], [6.49, 4.61, 6.71], [2.34, 1.65, 6.71], [7.74, 3.14, 8.57], [5.55, 1.52, 8.72], [3.29, 4.76, 8.72], [3.32, 0.01, 8.58], [2.23, 1.61, 10.53], [6.62, 4.67, 10.53], [4.42, 3.14, 10.62], [7.74, 3.14, 12.48], [3.31, 4.67, 12.5], [5.53, 1.6, 12.5], [6.64, 0.0, 14.36], [6.64, 4.69, 14.39], [2.2, 1.58, 14.39], [4.42, 3.14, 14.41], [5.57, 1.55, 16.27], [3.28, 4.72, 16.27], [7.74, 3.14, 16.3], [0.0, 0.0, 18.23], [2.18, 1.58, 18.25], [6.66, 4.69, 18.25], [3.32, 0.0, 20.11], [3.3, 4.72, 20.14], [5.54, 1.55, 20.14], [1.1, 3.14, 20.16], [6.63, 4.74, 22.02], [2.21, 1.53, 22.02], [8.84, 6.27, 22.05], [5.52, 6.27, 23.93], [5.52, 1.52, 24.0], [3.32, 4.73, 24.0], [4.42, 3.13, 25.9], [2.18, 1.61, 25.82], [6.65, 4.64, 25.82], [2.2, 6.26, 25.92], [3.33, 4.7, 27.78], [5.49, 1.54, 27.77], [3.34, 0.01, 27.52], [7.67, 3.05, 49.29], [5.48, 3.84, 48.25], [1.99, 3.73, 47.99], [7.82, 5.5, 48.12], [7.71, 3.07, 46.59], [3.32, 4.67, 46.64], [7.67, 5.4, 45.14], [4.27, 5.35, 45.19], [5.5, 3.86, 45.18], [3.28, 4.64, 43.75], [7.72, 3.08, 43.71], [5.45, 3.82, 42.28], [2.08, 3.78, 42.28], [7.72, 5.42, 42.28], [7.72, 3.07, 40.85], [3.28, 4.64, 40.81], [7.66, 5.39, 39.38], [4.29, 5.35, 39.38], [5.51, 3.85, 39.38], [3.28, 4.64, 37.95], [7.72, 3.08, 37.91], [5.45, 3.82, 36.48], [2.08, 3.78, 36.48], [7.72, 5.42, 36.48], [7.7, 3.06, 35.06], [3.26, 4.62, 35.0], [7.67, 5.39, 33.61], [4.27, 5.34, 33.57], [5.5, 3.85, 33.59], [3.33, 4.67, 32.12], [7.71, 3.07, 32.18], [5.44, 3.8, 30.45], [1.99, 3.72, 30.74], [7.75, 5.47, 30.71], [7.68, 3.03, 29.48], [5.45, 6.18, 49.29], [1.05, 0.71, 48.25], [4.21, 0.59, 47.99], [3.4, 2.37, 48.12], [5.49, 6.21, 46.59], [5.54, 1.53, 46.64], [3.25, 2.26, 45.14], [6.5, 2.21, 45.19], [1.08, 0.72, 45.18], [5.51, 1.51, 43.75], [5.49, 6.21, 43.71], [1.03, 0.68, 42.28], [4.3, 0.64, 42.28], [3.3, 2.29, 42.28], [5.49, 6.21, 40.85], [5.51, 1.51, 40.81], [3.24, 2.25, 39.38], [6.51, 2.21, 39.38], [1.09, 0.72, 39.38], [5.51, 1.51, 37.95], [5.49, 6.21, 37.91], [1.03, 0.68, 36.48], [4.3, 0.64, 36.48], [3.3, 2.29, 36.48], [5.49, 6.2, 35.07], [5.5, 1.49, 34.98], [3.24, 2.26, 33.61], [6.53, 2.23, 33.58], [1.08, 0.72, 33.59], [5.54, 1.52, 32.09], [5.49, 6.2, 32.17], [1.01, 0.68, 30.47], [4.28, 0.63, 30.87], [3.35, 2.31, 30.72], [5.48, 6.2, 29.44]], "largest_force_eV_per_A": 0.027}, "notes_on_the_results": {"warnings": ["The slab of BaTiO₃ carries a field, by which its levels are put 0.20 eV lower at the interface than in its middle. The values are less sure for that.", "In the slab of BaTiO₃, the elements' potentials have shifted from the bulk's by amounts that differ by 0.32 eV, and their mean places its edges.", "BaTiO₃'s bare levels, and so the dipole, are those of its partly filled plane, and may be far from a real surface's. So may the line-up, where the crystals hardly bond."]}, "run_times": ["structure search with the learned potential PET-MAD and D3 (110 atoms): 292 s on 16 vCPUs (AMD EPYC).", "r²SCAN+rVV10 potentials and edges of a bulk crystal in our DFT code, 2 runs (5 to 20 atoms): 8 to 9 s each on 16 vCPUs (AMD EPYC, Intel Xeon).", "HSE06 band edges of a bulk crystal in our DFT code (20 atoms): 35 s on 60 vCPUs (AMD EPYC).", "HSE06 band edges of a bulk crystal in our DFT code (5 atoms): 6 s on 16 vCPUs (AMD EPYC).", "r²SCAN+rVV10 relaxation of a slab in our DFT code, 3 runs (40 to 110 atoms): 67 to 630 s each on 16 vCPUs (AMD EPYC).", "r²SCAN+rVV10 single point of a slab in our DFT code, 3 runs (40 to 110 atoms): 33 to 310 s each on 16 vCPUs (AMD EPYC, Intel Xeon)."]}